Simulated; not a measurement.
{"property": "local vibrational modes of a defect", "host": "α-quartz SiO₂", "formula": "SiO2", "defect": "Sn on a site of Si paired with an interstitial H", "symbol": "Sn_Si–H_i", "charge": "+1", "space_group_of_the_host": "P3_221", "series": ["Local modes of an interstitial H paired with another defect, in α-quartz SiO₂", "Local modes of Sn_Si–H_i in α-quartz SiO₂, by charge", "Local modes of Sn_Si–H_i(+1) across hosts"], "method": "Every value is calculated by DFT, and not measured, in the plane-wave PAW program VASP 6.6.1, and is in the meta-GGA r²SCAN unless it's under another method's name. The cell has 72 sites, on the lattice of r²SCAN in our DFT code, with one mean-value k-point, a cutoff of 500 eV and the PAW files H_GW, O_GW_new, Si and Sn_d. Its charge has a uniform background, and its forces no correction for that. Each run began with a rough one in PBEsol, from neutral atoms, whose mismatch in charge can set off a BRMIX warning there. The form and spin that it starts from were the lowest at this charge in HSE06, in a search of many sites, shapes and spins in our DFT code, on an earlier build, in which this charge is stable for some Fermi levels. That leaves out states whose carrier spreads into the host's bands. Such a search misses a lower form in about 4% of cases. r²SCAN relaxed that start, and moved the light atom (H#1) by ±0.02 Å along three axes. The other force constants began as the perfect supercell's in r²SCAN, with guessed springs for new bonds. Those that a local mode needs were then calculated, by further moves along it, until at least 95% of it lay along calculated moves. That analysis is by our own code. To compare methods, the screened hybrid HSE06 and the GGAs PBEsol and RPBE were each set to relax the defect in that cell, and to move it there along the highest of those modes, up to three (only the highest of a degenerate set), allowing for a small change in their shape. All keep that one lattice. Each method's own would change its values. A stretch's anharmonic levels solve Schrödinger's equation on r²SCAN's curve along that mode alone. That leaves out its coupling to bends, rotation and the neighbours' own motion, which matters most for H between two atoms or in a strong hydrogen bond. There is no dispersion term, spin–orbit coupling, temperature or zero-point expansion of the lattice.", "lab_check": "For modes of H, r²SCAN passed a check against 43 measured lines, mostly stretches, in Si, Ge, III–V and II–VI compounds and oxides. Taking the anharmonic fundamental where one is given, it was 3.3% off on average and 12% at worst, and its changes between defects in one host were 15% off, with the right sign in all 61 that were over 3%. Ten of those stretches have only a harmonic value, which was 5% too high on average. With the same anharmonic shifts, HSE06 was about 4% off (mostly too high), PBEsol 6% (mostly too low) and RPBE 3%. Over both H and heavier atoms, 45 isotope shifts were 4.6% off. Most of the measured lines were read in abstracts, reviews and tables, and no mode in a gap of the host's bands was among them.", "known_error": "In 95 defects in oxides, nitrides and other crystals with wide gaps, a cell of about twice this size changed local modes by 0.5% on average and 2.6% at most, but for one that relaxed otherwise. A 2×2×2 k-mesh changed those of about 120 defects by 0.2% on average and 3% at most. Harder PAW files at 950 eV changed 115 defects' modes by 0.5% on average and 7% at most. Moving every atom changed three defects' by at most 0.2%. A mode near a band's edge can count as local in one cell and not in another, and one can be missed if it's weakly localised, above all in a gap, or if it lies mostly on a displaced neighbour. Under 1,000 cm⁻¹ HSE06's values, which come from its forces, are now and then rough. ", "definitions": "A local mode here lies outside the perfect crystal's phonon bands (over 1% above their top, or in a gap and 2.5% clear of them), and has at least 30% of its kinetic energy on the light atoms and their neighbours. The defect's other atoms may have modes of their own, which are given apart, and only where they were calculated and lie over 2% above the bands. The point group is that of the atoms within about 3 Å of the defect, to 0.05 Å. Modes that it makes degenerate are given as one, at their mean, since the cell's shape and its k-points can split them, and can lower the point group too. Wavenumbers are harmonic unless they're called anharmonic, and are for each element's commonest isotope. Whether a mode shows in infrared absorption or Raman scattering isn't calculated. A light atom's force constants and own wavenumbers are with every other atom held, along its three principal axes, and aren't lines of a spectrum. Its quartiles are those of the wavenumbers among which its kinetic energy along that axis is shared once all atoms move. Inside the host's bands these are rough, since they rest mostly on the perfect crystal's force constants, and are no sharp lines. A small v is a vacancy.", "structure_in_r²SCAN": {"shape": "One Sn lies on a 4-fold site of Si, with 4 O at 1.89 to 2.10 Å. One H lies between the sites, with 1 O at 0.99 Å. Those two atoms are 2.60 Å apart.", "point_group": "C1", "atoms_Å": {"H#1": "0.000 0.000 0.000", "O#2": "0.005 0.976 0.173", "Sn#3": "1.237 1.932 -1.227", "O#4": "0.003 -1.968 -0.399"}, "largest_force_left_eV/Å": 0.007}, "electrons_in_r²SCAN": {"net_spin_μB": 0, "least_gap_within_one_spin_at_the_k_point_eV": 4.63, "energies_of_other_net_spins_above_it_unrelaxed_eV": {"2 μB": 4.89}}, "top_of_the_host's_phonon_bands_in_r²SCAN": "1226 cm⁻¹, from the force constants of a perfect cell of 144 sites. Those lack the long-range field of the longest longitudinal optical waves, which may lie higher, or in a gap. Without that field a gap among the optical bands can also close, and a mode in it then isn't listed.", "local_modes": [{"r²SCAN_wavenumber_cm⁻¹": 3316, "degeneracy": 1, "lies": "171% above the host's phonon bands", "motion": "It mainly stretches O#2–H#1.", "shares_of_its_kinetic_energy": {"H#1": 0.94, "O#2": 0.06}, "moves_for_a_longest_of_1": {"H#1": "0.01 -0.99 -0.17", "O#2": "0.00 0.06 0.01"}, "changes_of_bonds_with_those_moves": {"H#1–O#2": 1.06}, "direction_of_H#1's_move": "80° from the c axis", "isotopes_in_r²SCAN": [{"change": "D in place of H at H#1", "wavenumber_cm⁻¹": 2417, "shift_cm⁻¹": -899.0, "ratio_of_H's_to_D's": 1.372}, {"change": "¹⁸O in place of ¹⁶O at O#2", "wavenumber_cm⁻¹": 3305, "shift_cm⁻¹": -11.1}], "anharmonic_in_r²SCAN": {"fundamental_cm⁻¹": "not given, as the stretch pulls on the neighbours too hard for one coordinate to describe it, which makes its harmonic value rough too", "change_in_O#2–H#1_in_Å_and_energy_in_eV": ["-0.263 2.831", "-0.132 0.472", "0.000 0.000", "0.132 0.238", "0.263 0.682", "0.395 1.095", "0.527 1.377"]}, "by_method_cm⁻¹": {"r²SCAN": 3316, "HSE06": 3391, "PBEsol": 3020, "RPBE": 3269}, "methods'_range_as_%_of_their_mean": 11.4}, {"r²SCAN_wavenumber_cm⁻¹": 1244, "degeneracy": 1, "lies": "2% above the host's phonon bands, but so near them that the longest longitudinal optical waves, which the cell lacks, may reach it", "motion": "H#1 moves across its bond to O#2: a bend, or wag.", "shares_of_its_kinetic_energy": {"H#1": 0.73, "O#2": 0.07}, "moves_for_a_longest_of_1": {"H#1": "-0.87 -0.09 0.49", "O#2": "0.07 0.02 -0.04"}, "direction_of_H#1's_move": "61° from the c axis", "isotopes_in_r²SCAN": [{"change": "D in place of H at H#1", "no_value": "It then mixes with other modes, or no longer counts as local."}], "by_method_cm⁻¹": {"r²SCAN": 1244, "HSE06": 1268, "PBEsol": 1217, "RPBE": 1213}, "methods'_range_as_%_of_their_mean": 4.5}], "light_atoms_in_r²SCAN": [{"atom": "H#1", "neighbours_Å": {"O#2": 0.991}, "nearest_N_O_or_F_that_it_faces": "O#4, at 2.01 Å from it and 3.00 Å from O#2, with an angle of 179° at the H", "principal_axes": [{"axis": "0.01 -0.99 -0.17", "force_constant_eV/Å²": 38.3, "own_wavenumber_cm⁻¹": 3215, "quartiles_cm⁻¹": [3320, 3320, 3320]}, {"axis": "0.87 0.10 -0.49", "force_constant_eV/Å²": 5.23, "own_wavenumber_cm⁻¹": 1188, "quartiles_cm⁻¹": [1220, 1240, 1240]}, {"axis": "0.50 -0.14 0.86", "force_constant_eV/Å²": 1.43, "own_wavenumber_cm⁻¹": 622, "quartiles_cm⁻¹": [610, 630, 650]}], "harmonic_zero_point_energy_saved_by_D_meV": 88}], "bonds_by_method_Å": {"H#1–O#2": {"r²SCAN": 0.991, "HSE06": 0.987, "PBEsol": 1.014, "RPBE": 0.995}, "H#1···O#4": {"r²SCAN": 2.008, "HSE06": 2.01, "PBEsol": 1.884, "RPBE": 2.005}}, "host_crystal": {"primitive_cell_Å": ["4.9192 0.0000 0.0000", "-2.4596 4.2602 0.0000", "0.0000 0.0000 5.4160"], "supercell_matrices": {"72 sites": [[-1, -2, -1], [1, 2, -1], [2, 0, -1]]}}, "run_times": ["r²SCAN relaxation, force constants and local modes, in VASP, in the small cell (73 atoms): 1,761 s on 16 vCPUs (AMD EPYC).", "HSE06 relaxation and displacements, in VASP, in the small cell (73 atoms): 2,005 s on 16 vCPUs (AMD EPYC).", "PBEsol relaxation and displacements, in VASP, in the small cell (73 atoms): 411 s on 16 vCPUs (AMD EPYC).", "RPBE relaxation and displacements, in VASP, in the small cell (73 atoms): 495 s on 16 vCPUs (AMD EPYC).", "r²SCAN single point at another spin, in VASP, in the small cell (73 atoms): 176 s on 16 vCPUs (AMD EPYC)."]}